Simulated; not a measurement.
{"formula": "SrCa3Au2", "space_group": "Pmc2_1", "property": "orbital make-up of the electronic states", "method": {"name": "r²SCAN, with Löwdin's projections of the states", "program": "our DFT code", "known_error": "In our tests on 61 crystals, our DFT code and VASP agreed within 0.05 eV on a centre and 1 point on a share nine times in ten, but another choice of orbitals often changes a share by 10 to 60% of itself, and typically moves a centre by 0.1 eV, or by 0.3 for an early metal's d and 0.7 for a metal's p."}, "notes": ["Our DFT code projects the states on free atoms' orbitals, made orthogonal by Löwdin's method, and our own script averages over energy, so counts and shares are approximate.", "A shell's centre is the mean energy of the middle 80% of its filled states, over all its element's atoms, and its marks are the means around their 10% and 90% points. Its count includes its share of the bonds, so a formally empty shell has one too.", "Energies are from the Fermi level, and states are counted down to −12 eV. A shell may have gaps between its marks, so its centre is a mean and needn't be a level. Weight in a distant band can pull a mark far out, and the centre too.", "Densities of states are of both spins, and are converged to about 5%, except beside narrow peaks and in dips. Those at the Fermi level are averaged over about 0.1 eV, so beside a steep edge they take in its tail.", "The rest of the states lies in shells that aren't named, such as most elements' outer s, or in no orbital, as between the atoms. Most metals' empty p shells aren't projected on, so their neighbours' counts and shares take in part of that weight.", "The empty d shells of Sr and Ca are projected on for the shares, and not for the counts.", "The d shells of Sr and Ca are wide enough to take in part of the neighbours' states, so their weight at the Fermi level can be too high.", "These states are calculated without spin–orbit coupling, which would split Au 5d."], "structure": {"cell": {"a": 4.69, "b": 9.558, "c": 8.057}, "sites": [["Sr", "2a", 0, 0.0831, 0], ["Ca", "2a", 0, 0.324, 0.3779], ["Ca", "2b", 0.5, 0.1891, 0.6675], ["Ca", "2b", 0.5, 0.4224, 0.0491], ["Au", "2a", 0, 0.3747, 0.7612], ["Au", "2b", 0.5, 0.1301, 0.289]], "relaxed_in": "r²SCAN", "starting_structure": "a guess, made by putting other elements into another crystal's structure, and relaxing or resizing it with learned potentials"}, "values": {"filled_shells": {"Au 5d": {"electrons_per_atom": 9.9, "centre_eV": -4.76, "lower_mark_eV": -4.9, "upper_mark_eV": -4.6}}, "states_at_the_fermi_level_per_eV_per_atom": 0.73, "mean_states_per_eV_per_atom_in_ranges_from_the_fermi_level": {"−1.5 to 0 eV": 0.46, "−0.3 to 0 eV": 0.63, "0 to 0.3 eV": 0.81, "0 to 1.5 eV": 0.93}, "shares_at_the_fermi_level_percent": {"Ca 3d": 42, "Sr 4d": 17, "Au 5d": 2, "the rest": 39}, "states_at_the_fermi_level_per_eV_per_atom_of_its_element": {"Sr 4d": 0.76, "Ca 3d": 0.61, "Au 5d": 0.039}}, "ground_state": {"method": "r²SCAN", "program": "our DFT code", "energy_above_hull_meV_per_atom": 11, "magnetic_order": "none"}, "notes_on_the_results": {"notes": ["Within 1.5 eV of the Fermi level the density of states, per eV and atom and averaged over about 0.1 eV, is highest (1.49) at the upper end of that range. Within 1.5 eV of the Fermi level it is lowest (0.29) at −0.75 eV."]}, "run_times": {"this_property": ["Our DFT code, r²SCAN single point with density of states, 2 runs (12 atoms, 160 k-points, 784-point k-mesh for the density of states): 81 to 88 s each on 16 vCPUs (AMD EPYC).", "Of these, the runs added for the analysis of the shells (methods run: r²SCAN) used 23 vCPU-minutes.", "Of these, the runs added for the analysis of the Fermi level (methods run: r²SCAN) used 22 vCPU-minutes.", "A calculation may also rest on runs that weren't added for it."]}}